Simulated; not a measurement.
{"property": "how strain changes a point defect's energies", "host": "crystalline InGaZnO4 with Ga and Zn ordered", "formula": "InGaZnO4", "defect": "Hf on a site of In", "symbol": "Hf_In", "method": "Plane-wave PAW DFT, in a supercell of 168 sites with one k-point away from Γ, Gaussian smearing of 0.01 eV and no symmetry, at 0 K and without vibrations, dispersion or spin–orbit coupling. Each charge starts from its own lowest site, structure and spin, which a search of many sites, rebonded shapes and random moves had found in r²SCAN and HSE06, without strain and with an older build. HSE06 relaxed the atoms to 0.005 eV/Å without strain, and to 0.01 at each strain of the series. DD-r²SCAN and r²SCAN each moved the atoms again, without strain. Each method has its own lattice and elastic constants, and its cutoff's middle is 510 eV in HSE06, 570 eV in DD-r²SCAN and 570 eV in r²SCAN. DD-r²SCAN is a dielectric-dependent global hybrid on r²SCAN, whose 24.7% of exact exchange is the inverse of r²SCAN's optical permittivity. Each relaxed cell was searched for lower electronic states. A strained one starts from the unstrained structure and magnetic order, so another form may come lower under strain. Dipoles come from the stress less the perfect supercell's, averaged over the defect's own symmetry. Charged formation energies have Kumagai and Oba's correction, with r²SCAN's static permittivity and its slope in the strain. Their dipoles take the band edge's own slope, in place of the program's estimated offset.", "known_error": "Against measurements, and as a share of their mean size, HSE06 missed the volumes of 12 dopants in Si, Ge, GaAs and diamond by 20% on average, the pressure shifts of 16 levels in Si, Ge, GaAs and InP by 19%, and the traceless dipoles of 6 defects in Si and diamond by 26%, with every clear sign right. Most of those levels' shifts are largely the band's own. No other host was checked, and so no oxide or nitride.", "definitions": "Strain and stress are positive in tension. The conventional cell's a lies along x and its b in the plane of x and y, and tensors are listed as xx, yy, zz, yz, xz and xy. The elastic dipole is minus the formation energy's slope in the strain, with the atoms' chemical potentials fixed. The relaxation volume is that energy's slope in the pressure, where 1 Å³ is 6.24 meV/GPa. It's the crystal's change of volume at a fixed number of sites. An atom's listed neighbours are only its nearest, and may leave out bonds that are over about a tenth longer. A charged defect's values depend on where its electrons go, and have the Fermi level tied to the valence band's top unless they name the conduction band. Where a strain splits either edge, dipoles and slopes take its mean, while the series takes the highest valence state and the lowest conduction one. Under biaxial strain the crystal is a film on the named plane with a free face, and under uniaxial stress a bar along the named direction with free sides, both by linear elasticity. The values hold only for the printed form and its copies under the host's symmetry. Any form on an unlike site or along an unlike bond wasn't strained, though it can lie close in energy and have slopes of the other sign.", "notes": [], "host_crystal": {"space_group": "P2/m", "a_b_c_Å": {"HSE06": [5.751, 3.292, 8.862], "DD-r²SCAN": [5.718, 3.272, 8.774], "r²SCAN": [5.758, 3.296, 8.828]}, "β_in_HSE06_degrees": 103.1, "volume_per_atom_Å3": {"HSE06": 11.67, "DD-r²SCAN": 11.42, "r²SCAN": 11.65}, "bulk_modulus_GPa": {"HSE06": 171, "DD-r²SCAN": 189, "r²SCAN": 176}, "elastic_constants_in_HSE06_GPa": {"C11": 278, "C12": 146, "C13": 133, "C15": 8, "C22": 283, "C23": 132, "C25": -10, "C33": 206, "C35": 2, "C44": 73, "C46": -11, "C55": 71, "C66": 66}, "band_gap_eV": {"HSE06": 3.03, "DD-r²SCAN": 4.2, "r²SCAN": 1.79}, "gap_under_pressure_meV_per_GPa": {"HSE06": 23.1, "DD-r²SCAN": 23.0, "r²SCAN": 19.7}, "dipole_to_add_per_unit_charge_for_the_conduction_band_in_HSE06_eV": [6.1, 8.3, 1.0, 0.0, 0.0, 0.0]}, "states": [{"charge": 1, "net_spin_μB": 0, "structure_in_HSE06": {"point_group_within_0.1_Å": "m", "in_words": "One Hf has 7 O at 2.08 to 2.35 Å, and lies 0.39 Å from a site of In, which in the perfect crystal has 6 neighbours at a mean 2.19 Å. The host's other largest moves are O by 0.65 Å.", "nearest_atoms_Å": ["Hf 0.00 0.00 0.00", "O -1.04 -1.69 -0.61", "O -1.04 1.69 -0.61", "O 2.00 0.00 -0.69", "O 0.88 -1.53 1.29", "O 0.88 1.53 1.29", "O -1.82 0.00 1.41", "O 0.07 0.00 -2.35"]}, "Bader_charges_and_volumes_in_HSE06": "Hf +2.78 e and 10.0 Å³; the perfect host's Ga +1.99 e and 8.0 Å³; the perfect host's In +1.98 e and 11.6 Å³; the perfect host's O -1.33 e and 13.1 Å³; the perfect host's Zn +1.35 e and 9.8 Å³", "elastic_dipole_eV": {"HSE06": [0.2, -2.9, 2.3, 0.0, 1.4, 0.0], "DD-r²SCAN": [0.4, -2.7, 2.6, 0.0, 1.3, 0.0], "r²SCAN": [0.2, -2.7, 2.8, 0.0, 1.0, 0.0]}, "relaxation_volume_Å3": {"HSE06": 0.5, "DD-r²SCAN": 0.6, "r²SCAN": 0.6}, "relaxation_volume_with_the_Fermi_level_at_the_conduction_band_Å3": {"HSE06": 4.2, "DD-r²SCAN": 4.3, "r²SCAN": 3.7}, "slopes_of_the_formation_energy": {"meV_per_%_of_biaxial_strain": {"(0 0 1)": {"HSE06": 56, "DD-r²SCAN": 53, "r²SCAN": 58}}, "meV_per_%_of_strain_under_uniaxial_stress": {"[1 0 0]": {"HSE06": 2, "DD-r²SCAN": -1, "r²SCAN": 2}}}}], "agreement_of_the_methods": "Each of the defect's volumes and slopes has 3 methods. Of the 2 that aren't close to zero, they agree on every sign, and their range is a median 11% of the largest size.", "series_in_HSE06": {"hydrostatic_pressure": {"volume_change_%": [-1.5, 0.0, 1.5], "pressure_GPa": [2.68, 0.0, -2.45], "band_gap_eV": [3.092, 3.032, 2.974], "charge_+1": {"change_in_formation_energy_meV": [7, 0, -8], "the_same_at_the_conduction_band_meV": [67, 0, -66], "mean_distance_from_Hf_to_its_6_nearest_O_Å": [2.15, 2.157, 2.163]}}, "biaxial_strain_on_(0 0 1)": {"strain_%": [-2.0, -1.0, 0.0, 1.0, 2.0], "stress_GPa": [-5.47, -2.64, 0.0, 2.47, 4.77], "volume_change_per_unit_strain": 0.71, "band_gap_eV": [3.303, 3.166, 3.032, 2.904, 2.783], "rise_of_the_valence_top_beyond_its_mean_slope_meV": [0, 0, 0, -1, -5], "charge_+1": {"change_in_formation_energy_meV": [-109, -56, 0, 55, 106], "the_same_at_the_conduction_band_meV": [162, 78, 0, -74, -144], "mean_distance_from_Hf_to_its_6_nearest_O_Å": [2.139, 2.148, 2.157, 2.166, 2.175]}}, "uniaxial_stress_along_[1 0 0]": {"strain_%": [-1.0, 0.0, 1.0], "stress_GPa": [-1.73, 0.0, 1.7], "volume_change_per_unit_strain": 0.24, "band_gap_eV": [3.063, 3.032, 3.002], "charge_+1": {"change_in_formation_energy_meV": [-2, 0, 1], "the_same_at_the_conduction_band_meV": [29, 0, -29], "mean_distance_from_Hf_to_its_6_nearest_O_Å": [2.152, 2.157, 2.161]}}}, "run_times": ["HSE06 relaxation and search for lower states of the perfect supercell, in the DFT code (168 atoms): 39 s on one H100.", "HSE06 relaxation and search for lower states, in the DFT code (168 atoms): 38 s on one H100.", "HSE06 relaxations and searches for lower states under strain of the perfect supercell, in the DFT code, 3 runs (168 atoms): 62 to 110 s each on one H200.", "HSE06 relaxations and searches for lower states under strain, in the DFT code (168 atoms): 202 s on one H200.", "DD-r²SCAN relaxation and search for lower states of the perfect supercell, in the DFT code (168 atoms): 48 s on one H200.", "DD-r²SCAN relaxation and search for lower states, in the DFT code (168 atoms): 55 s on one H200.", "r²SCAN relaxation and search for lower states of the perfect supercell, in the DFT code (168 atoms): 88 s on 16 vCPUs (AMD EPYC).", "r²SCAN relaxation and search for lower states, in the DFT code (168 atoms): 110 s on 16 vCPUs (AMD EPYC)."]}